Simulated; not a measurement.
{"formula": "Pd2AgAu", "space_group": "Imma", "property": "plasma frequency and Fermi velocity", "method": {"name": "r²SCAN", "program": "The DFT code and BoltzTraP2 26.3.1", "known_error": "In our tests on 28 metals, its plasma frequencies missed the measured ones by 13% in the median and were mostly too high, most of all in the magnets Fe and FeSn, at 1.7 and 2.6 times the measured."}, "notes": ["BoltzTraP2 interpolated the bands from 4913 irreducible k-points. The sums over the Fermi surface are at 300 K, without spin–orbit coupling. The plasma frequency is Drude's, unscreened. All electrons are taken to have one mean free path λ, which isn't calculated. Correlations that make electrons heavier are left out."], "caution": "The crystal's structure or ground state is in some doubt; see the notes after the results.", "structure": {"cell": {"a": 5.639, "b": 8.059, "c": 5.655}, "sites": [["Pd", "4a", 0, 0, 0], ["Pd", "4c", 0.25, 0.25, 0.25], ["Ag", "4d", 0.25, 0.25, 0.75], ["Au", "4b", 0, 0, 0.5]], "relaxed_in": "r²SCAN", "starting_structure": "a guess, made by putting other elements into another crystal's structure, and relaxing or resizing it with learned potentials"}, "values": {"plasma_frequency_eV": 5.56, "rms_fermi_velocity_1e5_m_per_s": 6.29, "resistivity_times_mean_free_path_1e-16_ohm_m2": 11.4, "lowest_plasma_frequency_eV": 5.43, "highest_plasma_frequency_eV": 5.64, "resistivity_times_mean_free_path_along_best_axis_1e-16_ohm_m2": 10.6, "resistivity_times_mean_free_path_along_worst_axis_1e-16_ohm_m2": 12.9}, "ground_state": {"method": "r²SCAN", "program": "dft", "energy_above_hull_meV_per_atom": 0, "magnetic_order": "none"}, "notes_on_the_results": {"notes": ["The plasma frequency is 5.64 eV along a, 5.61 along b and 5.43 along c, with a root mean square of 5.56. On their own k-mesh, these sums have 0.48 states per eV and atom at the Fermi level.", "The resistivity times λ is 10.6 × 10⁻¹⁶ Ω m² along b, 10.9 along a and 12.9 along c, with a harmonic mean of 11.4.", "The remaining notes are on the crystal's structure and ground state.", "Learned potentials relaxed some other structures of this formula and put them higher, and DFT didn't calculate them, so one may still be lower."]}, "run_times": {"this_property": ["r²SCAN single point with band energies (8 atoms, 7×7×7 k-mesh, bands at 95 k-points): 20 s on 4 vCPUs (AMD EPYC).", "r²SCAN single point with band energies, 13 runs (8 atoms, 7×7×7 k-mesh): from 13 s (bands at 320 k-points) to 20 s (bands at 983 k-points) on 16 vCPUs (AMD EPYC), summing to 3.6 min.", "BoltzTraP2, band interpolation and Boltzmann transport, 4 runs (8 atoms, 11 bands): from 21 s (254 irreducible k-points) to 28 s (1,728 irreducible k-points) on 4 vCPUs (AMD EPYC), summing to 93 s.", "BoltzTraP2, band interpolation and Boltzmann transport (8 atoms, 11 bands, 4,913 irreducible k-points): 98 s on 32 vCPUs (AMD EPYC).", "Together these used 2.0 vCPU-hours."]}}